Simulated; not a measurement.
{"series": "Paramagnetic pairs with an interstitial O in 4H-SiC, at the charge +1", "what_changes": "its partner (a small v is a vacancy)", "about": "These values are gathered from the members' own records, and the series may have further members that aren't given here. A pair of members is compared in the methods that have both. The methods disagree on it if two put it in opposite orders, each by more than any stated margin, and it's otherwise too close to tell if one is within that margin. Signs are counted likewise. A percentage is null where the mean size is within the margin. Agreement between methods doesn't show that they're right.", "quantities": [{"quantity": "the principal hyperfine coupling of ¹³C, for the shell and along the axis where it's largest in HSE06, in MHz", "methods_and_checks": ["These are calculated by DFT in VASP, in HSE06, a dielectric-dependent PBE0, r²SCAN and PBEsol, all at HSE06's static structure, with no spin–orbit coupling. Even in the hybrids, a small isotropic part can be off by tens of per cent or more for that reason, as each record's tests on radicals show. Each cell has one k-point. For the same spin density a coupling goes as 1/S. Against measured couplings, HSE06's median error in size was 7% for nuclei other than transition-metal guests' own, which passed our check, and 39% for those, which missed it: d³ and d⁵ ions were too small, and the d⁷ and d⁸ ions of Co, Ni and Cu too large."], "members": [{"member": "C_i, S = 1/2", "HSE06": 161.0, "DD-PBE0": 148.0, "r²SCAN": 208.0, "PBEsol": 119.0}, {"member": "Mg_Si, S = 1/2", "note": "on the quasi-cubic site of Si", "HSE06": 153.0, "DD-PBE0": 133.0, "r²SCAN": 174.0, "PBEsol": 92.7}, {"member": "O_C, S = 1/2", "note": "on the hexagonal site of C; never the lowest charge", "HSE06": 46.4, "DD-PBE0": 43.9, "r²SCAN": 52.1, "PBEsol": 37.5}, {"member": "O_i, S = 1/2", "note": "never the lowest charge", "HSE06": 255.0, "DD-PBE0": 242.0, "r²SCAN": 319.0, "PBEsol": 210.0}, {"member": "S_C, S = 1/2", "note": "on the quasi-cubic site of C; never the lowest charge", "HSE06": 192.0, "DD-PBE0": 182.0, "r²SCAN": 243.0, "PBEsol": 162.0}, {"member": "Sc_Si, S = 1", "note": "on the quasi-cubic site of Si; another state is close", "HSE06": 98.8, "DD-PBE0": 91.8, "r²SCAN": 125.0, "PBEsol": 73.9}, {"member": "Si_C, S = 1/2", "note": "on the quasi-cubic site of C; never the lowest charge", "HSE06": 114.0, "DD-PBE0": 109.0, "r²SCAN": 125.0, "PBEsol": 96.9}, {"member": "Ti_Si, S = 1/2", "note": "on the quasi-cubic site of Si; the PAW file's error in its metal's a is large", "HSE06": 171.0, "DD-PBE0": 157.0, "r²SCAN": 220.0, "PBEsol": 116.0}, {"member": "v_Si, S = 1/2", "note": "on the hexagonal site of Si; perhaps not the lowest state", "HSE06": 221.0, "DD-PBE0": 209.0, "r²SCAN": 273.0, "PBEsol": 176.0}], "agreement": {"margin": 1.0, "all methods": {"on_each_member's_sign": {"agree": 9, "disagree": 0}, "on_each_pair's_order": {"agree": 33, "disagree": 2, "too_close_to_tell": 1}}, "DD-PBE0 against HSE06": {"on_each_member's_sign": {"agree": 9, "disagree": 0}, "on_each_pair's_order": {"agree": 36, "disagree": 0}, "mean_difference": -10.7, "mean_absolute_difference_as_percent_of_the_mean_size": 6.8, "mean_absolute_difference_in_changes_between_members_as_percent_of_their_mean_size": 8.1}, "r²SCAN against HSE06": {"on_each_member's_sign": {"agree": 9, "disagree": 0}, "on_each_pair's_order": {"agree": 35, "disagree": 0, "too_close_to_tell": 1}, "mean_difference": 36.3, "mean_absolute_difference_as_percent_of_the_mean_size": 23.1, "mean_absolute_difference_in_changes_between_members_as_percent_of_their_mean_size": 31.9}, "PBEsol against HSE06": {"on_each_member's_sign": {"agree": 9, "disagree": 0}, "on_each_pair's_order": {"agree": 34, "disagree": 2}, "mean_difference": -36.5, "mean_absolute_difference_as_percent_of_the_mean_size": 23.2, "mean_absolute_difference_in_changes_between_members_as_percent_of_their_mean_size": 27.2}}}, {"quantity": "the principal hyperfine coupling of ²⁹Si, for the shell and along the axis where it's largest in HSE06, in MHz", "methods_and_checks": ["These are calculated by DFT in VASP, in HSE06, a dielectric-dependent PBE0, r²SCAN and PBEsol, all at HSE06's static structure, with no spin–orbit coupling. Even in the hybrids, a small isotropic part can be off by tens of per cent or more for that reason, as each record's tests on radicals show. Each cell has one k-point. For the same spin density a coupling goes as 1/S. Against measured couplings, HSE06's median error in size was 7% for nuclei other than transition-metal guests' own, which passed our check, and 39% for those, which missed it: d³ and d⁵ ions were too small, and the d⁷ and d⁸ ions of Co, Ni and Cu too large."], "members": [{"member": "C_i, S = 1/2", "HSE06": -106.0, "DD-PBE0": -106.0, "r²SCAN": -111.0, "PBEsol": -106.0}, {"member": "Mg_Si, S = 1/2", "note": "on the quasi-cubic site of Si", "HSE06": 31.3, "DD-PBE0": 26.8, "r²SCAN": 28.0, "PBEsol": 17.2}, {"member": "O_C, S = 1/2", "note": "on the hexagonal site of C; never the lowest charge", "HSE06": -594.0, "DD-PBE0": -558.0, "r²SCAN": -646.0, "PBEsol": -474.0}, {"member": "O_i, S = 1/2", "note": "never the lowest charge", "HSE06": -32.1, "DD-PBE0": -33.3, "r²SCAN": -34.2, "PBEsol": -36.9}, {"member": "S_C, S = 1/2", "note": "on the quasi-cubic site of C; never the lowest charge", "HSE06": 32.5, "DD-PBE0": 29.3, "r²SCAN": 32.6, "PBEsol": 22.1}, {"member": "Sc_Si, S = 1", "note": "on the quasi-cubic site of Si; another state is close", "HSE06": -20.0, "DD-PBE0": -19.7, "r²SCAN": -21.2, "PBEsol": -18.4}, {"member": "Si_C, S = 1/2", "note": "on the quasi-cubic site of C; never the lowest charge. In PBEsol this coupling differs between the one k-point and a mesh by 11% of the larger.", "HSE06": -168.0, "DD-PBE0": -158.0, "r²SCAN": -190.0, "PBEsol": -146.0}, {"member": "Ti_Si, S = 1/2", "note": "on the quasi-cubic site of Si; the PAW file's error in its metal's a is large", "HSE06": -28.1, "DD-PBE0": -26.8, "r²SCAN": -30.1, "PBEsol": -22.8}, {"member": "v_Si, S = 1/2", "note": "on the hexagonal site of Si; perhaps not the lowest state", "HSE06": 33.4, "DD-PBE0": 30.2, "r²SCAN": 33.2, "PBEsol": 23.3}], "agreement": {"margin": 1.0, "all methods": {"on_each_member's_sign": {"agree": 9, "disagree": 0}, "on_each_pair's_order": {"agree": 35, "disagree": 0, "too_close_to_tell": 1}}, "DD-PBE0 against HSE06": {"on_each_member's_sign": {"agree": 9, "disagree": 0}, "on_each_pair's_order": {"agree": 35, "disagree": 0, "too_close_to_tell": 1}, "mean_difference": 3.94, "mean_absolute_difference_as_percent_of_the_mean_size": 5.7, "mean_absolute_difference_in_changes_between_members_as_percent_of_their_mean_size": 6.2}, "r²SCAN against HSE06": {"on_each_member's_sign": {"agree": 9, "disagree": 0}, "on_each_pair's_order": {"agree": 35, "disagree": 0, "too_close_to_tell": 1}, "mean_difference": -9.74, "mean_absolute_difference_as_percent_of_the_mean_size": 8.4, "mean_absolute_difference_in_changes_between_members_as_percent_of_their_mean_size": 8.3}, "PBEsol against HSE06": {"on_each_member's_sign": {"agree": 9, "disagree": 0}, "on_each_pair's_order": {"agree": 35, "disagree": 0, "too_close_to_tell": 1}, "mean_difference": 12.2, "mean_absolute_difference_as_percent_of_the_mean_size": 18.0, "mean_absolute_difference_in_changes_between_members_as_percent_of_their_mean_size": 19.7}}}]}